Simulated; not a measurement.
{"formula": "Ca5GeSb2", "space_group": "Pnma", "property": "Bader charges", "method": {"name": "r²SCAN+rVV10, with Bader's analysis of the density", "program": "our DFT code", "known_error": "In our tests on over 100 crystals, our DFT code's and VASP's mean charges of an element differed by 0.01 e in the median, and by about 0.3 e at most, in perchlorates, where our DFT code's match a calculation with all the electrons."}, "notes": ["A Bader charge is not an oxidation state: in a salt it's usually smaller, and in an alloy it also counts how the atoms share the space.", "Our own script averages the atoms' charges, and gives any maximum of the density on a bond between two like atoms of a non-metal or metalloid to those atoms.", "The values leave out spin–orbit coupling.", "The remaining notes are on the crystal's structure and ground state.", "Without spin–orbit coupling, a narrow gap in r²SCAN+rVV10 of a compound of Sb, Te, Hg or Tl can be too wide as well as too narrow."], "values": {"mean_charges_e": {"Ca": 1.36, "Ge": -2.54, "Sb": -2.13}, "mean_basin_volumes_Å3": {"Ca": 16.2, "Ge": 49.8, "Sb": 54.4}}, "structure": {"cell": {"a": 12.827, "b": 9.362, "c": 7.983}, "sites": [["Ca", "4c", 0.0002, 0.25, 0.052], ["Ca", "4c", 0.1932, 0.25, 0.6569], ["Ca", "4c", 0.2843, 0.25, 0.1801], ["Ca", "8d", 0.0831, 0.5252, 0.3325], ["Ge", "4c", 0.0058, 0.25, 0.4474], ["Sb", "8d", 0.1695, 0.0048, 0.9547]], "relaxed_in": "r²SCAN+rVV10", "starting_structure": "a guess, made by putting other elements into another crystal's structure, and relaxing or resizing it with learned potentials"}, "ground_state": {"method": "r²SCAN+rVV10", "program": "our DFT code", "energy_above_hull_meV_per_atom": 0, "magnetic_order": "none"}, "run_times": {"this_property": ["Our DFT code, r²SCAN+rVV10 single point with Bader charges (32 atoms, 54 k-points): 46 s on 16 vCPUs (AMD EPYC)."]}}